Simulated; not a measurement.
{"property": "nucleation of a metal on a surface: a small cluster, flat against heaped", "metal": "Al", "atoms": 2, "substrate": "bare C54-TiSi₂(001)", "series": ["Al clusters on bare C54-TiSi₂(001), by the number of atoms", "Clusters of 2 atoms on bare C54-TiSi₂(001), by the metal", "Clusters of 2 Al atoms, by the substrate"], "slab": "The slab was cut from the bulk crystal, with 4 atomic layers. The lowest 2 are held at the bulk's places. Its cell has 96 atoms. This four-layer slab takes a slight (2×1) distortion, which is calculated and not a measured one. This clean face is only metastable. ", "method": "Plane-wave PAW DFT, with a dipole correction, a 3×3 k-mesh and 0.15 eV of Gaussian smearing, from which the energies are extrapolated to none. r²SCAN+rVV10 (cutoff 450 eV) chose the structures. RPBE (420 eV) and PBEsol (420 eV) relaxed those again wherever they give a value, with no wider search. All are on r²SCAN+rVV10's lattice. In the DFT code each final energy had a search for lower electronic states with collinear spins, which doesn't try every magnetic order. There is no spin–orbit, zero-point or thermal term, and no vibrations were calculated. The free atom is in each method's lowest state, which needn't be the real atom's.", "search": "The learned potentials PET-MAD-S v1.6.0 and PET-OMat-S v1.0.0 (with D3) and a third one relaxed 350 random, grown and altered starts, and any that split or came within 4.3 Å of its periodic image was dropped. r²SCAN+rVV10 at 450 eV on a 2×2 k-mesh shifted off Γ began to relax 12 of their low structures, and went on with 3, of which 1 had the full settings. A potential also chose some of the relaxations' steps, but every structure here ends on DFT's own forces (at most 0.06 eV/Å, or 0.08 in the other relaxed methods).", "definitions": "A cluster is heaped if an atom sits on top of others, or stands over 1.2 Å above one and clearly further from the slab, so an upright one counts. Any other is called flat, and can be tilted, puckered or even three-dimensional. Either may be a saddle. One under which a bond of the slab has parted counts apart, as reacted. Reactions, alloying and defects weren't searched for. But for their difference, the energies are of the lower of flat and heaped, and a positive binding is a gain.", "known_errors": "This method missed our own marks against measurements. In r²SCAN+rVV10, dimers' binding on metals had a median error of 47% (0.09 eV; always guessing the measured median gives 34%), too strong in 6 of 14, with the right sign in 10 of 11 changes over 0.1 eV. Lone atoms' binding, nearly all on metals, had a median error of 26% (0.53 eV; always guessing the measured median gives 15%), too strong in 21 of 26, with the right sign in 48 of 62 changes over 0.1 eV. Whether the flat cluster of six is the lower gave the observed wetting in 50 of 59 pairs, and wrongly said 'wets' in 9 and 'does not wet' in 0, while guessing that metals alone are wetted gets 50. No nitride, silica or passivated face was among these. A search of twice the effort from another seed, on 25 random pairs of this sort, ended over 0.1 eV lower for 8 of 129 structures and as much higher for 1 (by at most 1.2 eV, or 11% of that one's binding against free atoms). It found 6 forms that the first hadn't, and missed 3. With a denser mesh (and a metal one layer thicker) or a wider sheet, the binding per atom of 12 clusters of four against free atoms moved by at most 0.09 eV (2%). Heaped less flat moved by at most 0.11 eV (10% of its mean size), but for one case whose new search missed the lowest heap, by 2.0 eV.", "doubts": ["Some of these results are doubtful; see the notes after them."], "energies_eV": {"binding per atom, against lone adatoms": {"r²SCAN+rVV10": 0.32, "RPBE": 0.32, "PBEsol": 0.34}, "binding of the last atom, against a lone adatom": {"r²SCAN+rVV10": 0.64, "RPBE": 0.64, "PBEsol": 0.68}, "energy per atom over the bulk metal": {"r²SCAN+rVV10": 0.05, "RPBE": 0.09, "PBEsol": 0.08}, "binding per atom, against free atoms": {"r²SCAN+rVV10": 3.69, "RPBE": 3.07, "PBEsol": 3.73}}, "agreement_on_the_sign": {"binding per atom, against lone adatoms": "all 3 methods agree"}, "forms_not_found": {"heaped": "Of the heaped structures that r²SCAN+rVV10 followed, 1 became flat."}, "structures_in_r²SCAN+rVV10": {"surface_cell_ang": [[12.55, 0.0], [-1.76, 12.49]], "flat": {"shape": "a line", "raised_atoms": 0, "distances_between_neighbours_ang": [2.62], "each_atom's_nearest_in_the_slab_ang": ["Si 2.47, Si 2.48", "Si 2.44, Si 2.46"], "heights_over_the_clean_slab's_highest_atom_but_H_ang": [1.95, 1.91], "largest_move_of_a_slab_atom_but_H_ang": 0.25, "atoms'_Hirshfeld_moments_muB": [0.0, 0.0], "moment_of_the_cell_muB": 0.0, "work_function_eV": 4.14, "binding_within_the_cluster_lifted_off_and_frozen_eV": 1.63, "binding_of_that_frozen_cluster_to_the_slab_eV": 5.74, "distance_to_its_periodic_image_ang": 10.1, "atoms_from_its_middle_ang": ["Al 1.24 0.44 0.02", "Al -1.24 -0.44 -0.02"], "nearest_slab_atoms_ang": ["Si -2.09 -1.69 -1.93", "Si -0.21 0.63 -1.98", "Si 2.66 -0.25 -1.87", "Ti 1.74 2.47 -1.95", "Ti -2.93 0.93 -1.96", "Ti 0.64 -2.11 -1.94"]}}, "lone_adatom": {"binding_against_the_free_atom_eV": {"r²SCAN+rVV10": 3.36, "RPBE": 2.75, "PBEsol": 3.39}, "in_r²SCAN+rVV10": {"each_atom's_nearest_in_the_slab_ang": ["Si 2.41, Si 2.43"], "heights_over_the_clean_slab's_highest_atom_but_H_ang": [1.88], "largest_move_of_a_slab_atom_but_H_ang": 0.22, "bader_charge_e": 0.65, "atoms'_Hirshfeld_moments_muB": [0.0], "moment_of_the_cell_muB": 0.0, "work_function_eV": 4.09}}, "free_atom's_unpaired_electrons": {"r²SCAN+rVV10": 1.0, "RPBE": 1.0, "PBEsol": 1.0}, "bulk_metal_cohesive_energy_eV": {"r²SCAN+rVV10": 3.74, "RPBE": 3.16, "PBEsol": 3.81}, "clean_slab_in_r²SCAN+rVV10": {"work_function_eV": 3.84}, "notes_on_the_results": {"doubts": ["With 1 Al a reacted structure lies lower in r²SCAN+rVV10, so the intact ones that the energies use are only metastable."]}, "run_times": ["relaxations with a learned potential, and not DFT, 5 runs (97 to 98 atoms): 1 to 10 s each on one shared H100.", "search for a cluster's structures on the learned potential PET-MAD-S v1.6.0, 2 runs (97 to 98 atoms): 341 to 348 s each on 8 vCPUs (AMD EPYC, Intel Xeon).", "search for a cluster's structures on the learned potential PET-OMat-S v1.0.0, 2 runs (97 to 98 atoms): 108 to 200 s each on 8 vCPUs (Intel Xeon).", "r²SCAN+rVV10 points of a first look at a cluster, in the DFT code, 7 runs (97 to 98 atoms): 10 to 19 s each on one H100.", "r²SCAN+rVV10 points of a first look at a cluster (first steps chosen on PET-MAD-S v1.6.0, corrected to them), in the DFT code, 8 runs (97 to 98 atoms): 19 to 27 s each on one H100.", "r²SCAN+rVV10 points of a first look at a cluster (first steps chosen on PET-OMat-S v1.0.0, corrected to them), in the DFT code, 9 runs (97 to 98 atoms): 16 to 23 s each on one H100.", "r²SCAN+rVV10 points that relax a cluster (first steps chosen on PET-MAD-S v1.6.0, corrected to them), in the DFT code, 4 runs (97 to 98 atoms): 15 to 23 s each on one H100.", "r²SCAN+rVV10 points that relax a cluster (first steps chosen on PET-OMat-S v1.0.0, corrected to them), in the DFT code, 2 runs (98 atoms): 15 to 33 s each on one H100.", "r²SCAN+rVV10 points that relax a cluster, with the search for lower states (first steps chosen on PET-MAD-S v1.6.0, corrected to them), in the DFT code, 3 runs (97 to 98 atoms): 54 to 62 s each on one H100.", "RPBE points that relax a cluster, with the search for lower states (first steps chosen on PET-MAD-S v1.6.0, corrected to them), in the DFT code, 2 runs (97 to 98 atoms): 31 to 33 s each on one H100.", "PBEsol points that relax a cluster, with the search for lower states (first steps chosen on PET-MAD-S v1.6.0, corrected to them), in the DFT code, 2 runs (97 to 98 atoms): 31 to 33 s each on one H100.", "r²SCAN+rVV10 single points of a cluster lifted off its slab, with the search for lower states, in the DFT code (2 atoms): 12 s on one H100.", "r²SCAN+rVV10 relaxation of a clean slab (96 atoms): 940 s on 16 vCPUs (AMD EPYC).", "test of whether clusters break a slab's bonds, on the learned potential PET-MAD-S v1.6.0 (100 atoms): 154 s on 4 vCPUs (AMD EPYC).", "test of whether clusters break a slab's bonds, on the learned potential PET-OMat-S v1.0.0 (100 atoms): 93 s on 4 vCPUs (AMD EPYC).", "drawing of a cluster's random starts, 14 runs (97 to 102 atoms): 2 to 4 s each on 4 vCPUs (AMD EPYC, Intel Xeon).", "r²SCAN+rVV10 points that relax a cluster, with the search for lower states, in the DFT code (97 atoms): 52 s on one H100.", "RPBE relaxation of a clean slab, 2 runs (96 atoms): 62 to 275 s each on 16 vCPUs (AMD EPYC).", "PBEsol relaxation of a clean slab, 2 runs (96 atoms): 104 to 673 s each on 16 vCPUs (Intel Xeon).", "r²SCAN+rVV10 single point of a clean slab, with the search for lower states, in the DFT code (96 atoms): 732 s on 16 vCPUs (AMD EPYC).", "r²SCAN+rVV10 states of a free atom in the DFT code (1 atoms): 222 s on 8 vCPUs (AMD EPYC).", "r²SCAN+rVV10 relaxation of a bulk metal in the DFT code (1 atoms): 7 s on 8 vCPUs (AMD EPYC).", "RPBE single point of a clean slab, with the search for lower states, in the DFT code (96 atoms): 512 s on 16 vCPUs (AMD EPYC).", "RPBE states of a free atom in the DFT code (1 atoms): 41 s on 8 vCPUs (AMD EPYC).", "RPBE relaxation of a bulk metal in the DFT code (1 atoms): 6 s on 8 vCPUs (AMD EPYC).", "PBEsol single point of a clean slab, with the search for lower states, in the DFT code (96 atoms): 414 s on 16 vCPUs (Intel Xeon).", "PBEsol states of a free atom in the DFT code (1 atoms): 65 s on 8 vCPUs (AMD EPYC).", "PBEsol relaxation of a bulk metal in the DFT code (1 atoms): 5 s on 8 vCPUs (AMD EPYC)."]}